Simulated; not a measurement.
{"material": "P6₃/mmc PdTe(10-10) on P6₃/mmc WSe₂(0001)", "family": "metals on semiconductors and insulators", "design": {"substrate": "WSe2", "film": "PdTe", "fit": 1}, "method": "One abrupt interface between two stoichiometric slabs in vacuum, at 0 K, with the film strained to the substrate. Indices are on the axes of each space group's standard setting. Each crystal was relaxed beforehand in r²SCAN+rVV10 in VASP. The learned potential PET-MAD ranked its faces and endings, and with D3 chose the arrangement, and but for magnetic metals and some other magnets set the film's thinning and inner displacements and each slab's far face, which DFT holds as they are. r²SCAN+rVV10 in our DFT code (PAW, 480 eV, dipole correction) relaxed up to 6 Å on each side of the interface, and the same atoms of each slab alone, for up to three pairs of endings. The values are those of the pair with the highest work of separation less the cost of its two cuts, which is the potential's. Band edges are those of the unstrained bulk crystals in HSE06, plus any spin–orbit shift from r²SCAN in VASP, lined up by the atoms' potentials in each slab's middle, and followed to the interface along any field there.", "check_against_measurements": {"summary": "The barriers were compared with published measurements on 249 pairs, whatever face was measured and with a pair's two barriers related by its measured gap, and were 0.45 eV off for electrons and 0.53 for holes (root mean square), with the largest misses on wide gaps. Their differences between two substrates under one metal beat predicting none, though for electrons only narrowly without the gaps of over 5 eV, but those between two metals on one substrate didn't: they were 0.44 eV off against 0.38, though 70% of those measured at 0.2 eV or more had the right sign. The works were compared with those of 62 pairs, mostly from liquid drops on ceramics or glass and then raised by 28% (the median by which the solid metals' calculated surface energies exceed their liquids' measured surface tensions), and were 0.76 J/m² too high on average, most of all on nitrides, SiC and diamond, and their differences were worse than predicting none (1.04 against 0.54 J/m²). The dipole is unchecked. Where two metals' barriers were calculated to differ by 0.65 eV or more, the measured difference was typically a third of that, so a ranking of metals is the calculation's, and may not hold in real contacts. The 25 electron barriers that were calculated at 0.6 eV or less, with 1.5 eV or more for holes, were 0.5 eV too low on average. About a fifth of the library was added after this comparison: most of its magnets, ordered alloys and semimetals, every crystal of over 24 atoms, and those with Pr, Nd or a noble gas. Eleven electron barriers with those metals, seven of them Cr's, were then 0.77 eV off, or 0.43 without Cr on BN, which was 2.2 eV too low. Three more were stopped unfinished.", "properties": {"electron barrier": {"bar": "missed, with an error in a change of substrate of 0.63 eV, against a bar of 0.40 and 1.31 for predicting no change", "least_change_taken_as_resolved": "0.65 eV"}, "hole barrier": {"bar": "missed, with an error in a change of substrate of 0.80 eV, against a bar of 0.40 and 1.71 for predicting no change", "least_change_taken_as_resolved": "0.8 eV"}}, "failed": {"a barrier's change between two metals on one substrate": "an error of 0.44 eV, against a bar of 0.40 and 0.38 for predicting no change", "work of separation": "an error in a change of 1.04 J/m², against a bar of 0.45 and 0.54 for predicting no change"}}, "known_limit": "Against measurements of liquid metals on crystals with a gap, this method's works of separation did worse than predicting no change. They are those of ideal, clean faces, and can be many times the measured ones, above all on diamond, SiC and nitrides.", "warnings": ["Nothing tests whether the two crystals would react, or whether this interface could be grown. Other faces, endings or oxygen contents can give very different values."], "substrate": {"formula": "WSe2", "space_group": "P6_3/mmc", "lattice_lengths_A": [3.299, 3.299, 13.083], "face": "(0001)", "cells_in_the_ending": 1, "outer_planes_before_relaxing": "Se, W at 1.7 Å", "hse06_gap_eV": 1.42, "r2scan_rvv10_gap_without_spin_orbit_coupling_eV": 1.12, "spin_orbit_coupling_included": true, "bare_ionisation_energy_eV": 5.12, "bare_electron_affinity_eV": 3.7}, "film": {"formula": "PdTe", "space_group": "P6_3/mmc", "lattice_lengths_A": [4.17, 4.17, 5.708], "face": "(10-10)", "cells_in_the_ending": 1, "outer_planes_before_relaxing": "Te, Pd₂ at 1.2 Å, Te at 2.4 Å", "note": "The lattice lengths are the unstrained crystal's, and the bare levels the strained film's.", "bare_work_function_eV": 4.96}, "fit": "4 cells of PdTe(10-10) on 10 of WSe₂(0001), with [0001] along [1-100], in 94.3 Å² and 184 atoms; the film is strained by +0.1% and −1.1% in the plane and +0.8% along its normal", "values": {"electron_barrier_eV": 1.1, "hole_barrier_eV": 0.32, "work_of_separation_J_per_m2": 0.31, "shortest_distance_across_A": 3.58, "interface_dipole_eV": 0.16}, "standard_errors": {}, "definitions": {"electron_barrier_eV": "The substrate's conduction edge less the Fermi level.", "hole_barrier_eV": "The Fermi level less the substrate's valence edge.", "work_of_separation_J_per_m2": "The energy to part the interface into two relaxed slabs, with the film still strained.", "shortest_distance_across_A": "The shortest distance between an atom of the substrate and one of the film.", "interface_dipole_eV": "How far joining raises the film's levels against the substrate's, from where a common vacuum level puts them."}, "search": ["the learned potential PET-MAD, with D3's dispersion, relaxed 32 placings, and has a work of separation of 0.35 J/m² for this one", "WSe₂ ends, before relaxing and in one cell of its face, in Se, W at 1.7 Å", "PdTe ends, before relaxing and in one cell of its face, in Te, Pd₂ at 1.2 Å, Te at 2.4 Å"], "other_endings": [], "bonding": "shortest distance across 3.58 Å (Te–Se, the film's atom first); contacts within 1.17 times their covalent radii and 0.7 Å of both atoms' shortest: none", "structure": {"cell_A": [[0.0, 5.715, 0.0], [-16.497, 0.0, 0.0], [0.0, 0.0, 53.76]], "symbols": "Se W Se Se W Se Se W Se Se W Se Se W Se Se W Se Se W Se Se W Se Se W Se Se W Se Se W Se Se W Se Se W Se Se W Se Se W Se Se W Se Se W Se Se W Se Se W Se Se W Se Se W Se Se W Se Se W Se Se W Se Se W Se Se W Se Se W Se Se W Se Se W Se Se W Se Se W Se Se W Se Se W Se Se W Se Se W Se Se W Se Se W Se Se W Se Se W Se Se W Se Te Pd Pd Te Te Pd Pd Te Te Pd Pd Te Te Pd Pd Te Te Pd Pd Te Te Pd Pd Te Te Pd Pd Te Te Pd Pd Te Te Pd Pd Te Te Pd Pd Te Te Pd Pd Te Te Pd Pd Te Te Pd Pd Te Te Pd Pd Te Te Pd Pd Te Te Pd Pd Te", "substrate_atoms": 120, "positions_from_the_learned_potential_A": [[-11.54, 0.95, 7.13], [-13.19, 1.9, 8.8], [-11.54, 0.95, 10.46], [-13.2, 1.9, 13.77], [-11.55, 0.95, 15.44], [-13.2, 1.9, 17.11], [-11.55, 0.95, 20.31], [-13.2, 1.9, 21.98], [-11.55, 0.95, 23.65], [-13.2, 1.9, 26.96], [-11.56, 0.96, 28.63], [-13.21, 1.91, 30.28], [-13.19, 3.8, 7.13], [-14.84, 4.76, 8.8], [-13.19, 3.8, 10.46], [-14.85, 4.76, 13.77], [-13.2, 3.81, 15.44], [-14.85, 4.76, 17.11], [-13.2, 3.81, 20.31], [-14.85, 4.76, 21.98], [-13.2, 3.81, 23.65], [-14.85, 4.76, 26.95], [-13.21, 3.81, 28.62], [-14.87, 4.75, 30.27], [-8.24, 0.95, 7.13], [-9.89, 1.9, 8.8], [-8.24, 0.95, 10.46], [-9.9, 1.9, 13.77], [-8.25, 0.95, 15.44], [-9.9, 1.9, 17.11], [-8.25, 0.95, 20.31], [-9.9, 1.9, 21.98], [-8.25, 0.95, 23.65], [-9.91, 1.91, 26.96], [-8.26, 0.96, 28.63], [-9.91, 1.92, 30.29], [-9.89, 3.8, 7.13], [-11.54, 4.76, 8.8], [-9.89, 3.8, 10.46], [-11.55, 4.76, 13.77], [-9.9, 3.81, 15.44], [-11.55, 4.76, 17.11], [-9.9, 3.81, 20.31], [-11.55, 4.76, 21.98], [-9.9, 3.81, 23.65], [-11.55, 4.77, 26.96], [-9.91, 3.82, 28.63], [-11.56, 4.77, 30.29], [-4.94, 0.95, 7.13], [-6.59, 1.9, 8.8], [-4.95, 0.95, 10.46], [-6.6, 1.9, 13.77], [-4.95, 0.95, 15.44], [-6.6, 1.9, 17.11], [-4.95, 0.95, 20.31], [-6.6, 1.9, 21.98], [-4.95, 0.95, 23.65], [-6.61, 1.9, 26.96], [-4.96, 0.94, 28.62], [-6.6, 1.91, 30.28], [-6.59, 3.8, 7.13], [-8.24, 4.76, 8.8], [-6.59, 3.8, 10.46], [-8.25, 4.76, 13.77], [-6.6, 3.81, 15.44], [-8.25, 4.76, 17.11], [-6.6, 3.81, 20.31], [-8.25, 4.76, 21.98], [-6.6, 3.81, 23.65], [-8.26, 4.77, 26.96], [-6.61, 3.81, 28.62], [-8.25, 4.77, 30.29], [-1.64, 0.95, 7.13], [-3.3, 1.9, 8.8], [-1.65, 0.95, 10.46], [-3.3, 1.9, 13.77], [-1.65, 0.95, 15.44], [-3.3, 1.9, 17.11], [-1.65, 0.95, 20.31], [-3.3, 1.9, 21.98], [-1.65, 0.95, 23.65], [-3.31, 1.89, 26.94], [-1.66, 0.94, 28.61], [-3.3, 1.89, 30.28], [-3.29, 3.8, 7.13], [-4.95, 4.76, 8.8], [-3.3, 3.8, 10.46], [-4.95, 4.76, 13.77], [-3.3, 3.81, 15.44], [-4.95, 4.76, 17.11], [-3.3, 3.81, 20.31], [-4.95, 4.76, 21.98], [-3.3, 3.81, 23.65], [-4.96, 4.75, 26.95], [-3.31, 3.79, 28.6], [-4.94, 4.75, 30.27], [-14.84, 0.95, 7.13], [-16.49, 1.9, 8.8], [-14.84, 0.95, 10.46], [-0.0, 1.9, 13.77], [-14.85, 0.95, 15.44], [-0.0, 1.9, 17.11], [-14.85, 0.95, 20.31], [-0.0, 1.9, 21.98], [-14.85, 0.95, 23.65], [-0.0, 1.89, 26.95], [-14.85, 0.94, 28.62], [-0.01, 1.89, 30.28], [-16.49, 3.8, 7.13], [-1.65, 4.76, 8.8], [-16.49, 3.8, 10.46], [-1.65, 4.76, 13.77], [-0.0, 3.81, 15.44], [-1.65, 4.76, 17.11], [-0.0, 3.81, 20.31], [-1.65, 4.76, 21.98], [-0.0, 3.81, 23.65], [-1.66, 4.75, 26.94], [-0.01, 3.79, 28.6], [-1.66, 4.74, 30.26], [-11.93, 3.22, 46.63], [-14.0, 1.81, 45.4], [-13.99, 4.62, 45.41], [-16.06, 0.36, 44.37], [-14.0, 3.23, 43.0], [-11.94, 1.79, 41.85], [-11.94, 4.67, 41.85], [-14.0, 0.38, 40.64], [-11.94, 3.23, 39.44], [-14.0, 1.81, 38.24], [-14.01, 4.65, 38.21], [-16.07, 0.38, 37.07], [-14.0, 3.23, 35.69], [-11.93, 1.76, 34.65], [-11.93, 4.66, 34.64], [-13.98, 0.38, 33.46], [-16.06, 3.22, 46.63], [-1.62, 1.81, 45.4], [-1.62, 4.62, 45.41], [-3.69, 0.36, 44.37], [-1.63, 3.23, 43.0], [-16.06, 1.79, 41.85], [-16.07, 4.67, 41.85], [-1.63, 0.38, 40.64], [-16.07, 3.23, 39.44], [-1.63, 1.82, 38.23], [-1.63, 4.65, 38.21], [-3.69, 0.39, 37.07], [-1.62, 3.26, 35.69], [-16.06, 1.79, 34.65], [-16.05, 4.7, 34.64], [-1.62, 0.43, 33.47], [-3.68, 3.22, 46.63], [-5.75, 1.81, 45.4], [-5.75, 4.62, 45.41], [-7.81, 0.36, 44.37], [-5.75, 3.23, 43.0], [-3.69, 1.79, 41.85], [-3.69, 4.67, 41.85], [-5.75, 0.38, 40.64], [-3.69, 3.23, 39.44], [-5.76, 1.82, 38.23], [-5.75, 4.65, 38.22], [-7.82, 0.38, 37.07], [-5.75, 3.24, 35.69], [-3.69, 1.79, 34.66], [-3.69, 4.7, 34.64], [-5.76, 0.37, 33.46], [-7.81, 3.22, 46.63], [-9.87, 1.81, 45.4], [-9.87, 4.62, 45.41], [-11.93, 0.36, 44.37], [-9.88, 3.23, 43.0], [-7.82, 1.79, 41.85], [-7.82, 4.67, 41.85], [-9.88, 0.38, 40.64], [-7.82, 3.23, 39.44], [-9.88, 1.81, 38.24], [-9.88, 4.65, 38.21], [-11.94, 0.37, 37.07], [-9.88, 3.22, 35.69], [-7.81, 1.76, 34.66], [-7.82, 4.66, 34.64], [-9.87, 0.33, 33.45]], "relaxed_positions_A": [[-11.54, 0.95, 7.13], [-13.19, 1.9, 8.8], [-11.54, 0.95, 10.46], [-13.2, 1.9, 13.77], [-11.55, 0.95, 15.44], [-13.2, 1.9, 17.11], [-11.55, 0.95, 20.31], [-13.2, 1.9, 21.98], [-11.55, 0.95, 23.65], [-13.2, 1.91, 26.88], [-11.55, 0.96, 28.56], [-13.2, 1.92, 30.22], [-13.19, 3.8, 7.13], [-14.84, 4.76, 8.8], [-13.19, 3.8, 10.46], [-14.85, 4.76, 13.77], [-13.2, 3.81, 15.44], [-14.85, 4.76, 17.11], [-13.2, 3.81, 20.31], [-14.85, 4.76, 21.98], [-13.2, 3.81, 23.65], [-14.85, 4.77, 26.88], [-13.2, 3.82, 28.55], [-14.86, 4.76, 30.21], [-8.24, 0.95, 7.13], [-9.89, 1.9, 8.8], [-8.24, 0.95, 10.46], [-9.9, 1.9, 13.77], [-8.25, 0.95, 15.44], [-9.9, 1.9, 17.11], [-8.25, 0.95, 20.31], [-9.9, 1.9, 21.98], [-8.25, 0.95, 23.65], [-9.9, 1.92, 26.89], [-8.25, 0.96, 28.56], [-9.9, 1.93, 30.22], [-9.89, 3.8, 7.13], [-11.54, 4.76, 8.8], [-9.89, 3.8, 10.46], [-11.55, 4.76, 13.77], [-9.9, 3.81, 15.44], [-11.55, 4.76, 17.11], [-9.9, 3.81, 20.31], [-11.55, 4.76, 21.98], [-9.9, 3.81, 23.65], [-11.55, 4.78, 26.88], [-9.9, 3.83, 28.55], [-11.55, 4.77, 30.22], [-4.94, 0.95, 7.13], [-6.59, 1.9, 8.8], [-4.95, 0.95, 10.46], [-6.6, 1.9, 13.77], [-4.95, 0.95, 15.44], [-6.6, 1.9, 17.11], [-4.95, 0.95, 20.31], [-6.6, 1.9, 21.98], [-4.95, 0.95, 23.65], [-6.61, 1.91, 26.88], [-4.96, 0.96, 28.55], [-6.6, 1.92, 30.22], [-6.59, 3.8, 7.13], [-8.24, 4.76, 8.8], [-6.59, 3.8, 10.46], [-8.25, 4.76, 13.77], [-6.6, 3.81, 15.44], [-8.25, 4.76, 17.11], [-6.6, 3.81, 20.31], [-8.25, 4.76, 21.98], [-6.6, 3.81, 23.65], [-8.25, 4.78, 26.88], [-6.6, 3.82, 28.54], [-8.25, 4.77, 30.22], [-1.64, 0.95, 7.13], [-3.3, 1.9, 8.8], [-1.65, 0.95, 10.46], [-3.3, 1.9, 13.77], [-1.65, 0.95, 15.44], [-3.3, 1.9, 17.11], [-1.65, 0.95, 20.31], [-3.3, 1.9, 21.98], [-1.65, 0.95, 23.65], [-3.31, 1.9, 26.88], [-1.65, 0.95, 28.55], [-3.3, 1.91, 30.22], [-3.29, 3.8, 7.13], [-4.95, 4.76, 8.8], [-3.3, 3.8, 10.46], [-4.95, 4.76, 13.77], [-3.3, 3.81, 15.44], [-4.95, 4.76, 17.11], [-3.3, 3.81, 20.31], [-4.95, 4.76, 21.98], [-3.3, 3.81, 23.65], [-4.96, 4.77, 26.88], [-3.31, 3.81, 28.53], [-4.95, 4.76, 30.21], [-14.84, 0.95, 7.13], [-16.49, 1.9, 8.8], [-14.84, 0.95, 10.46], [0.0, 1.9, 13.77], [-14.85, 0.95, 15.44], [0.0, 1.9, 17.11], [-14.85, 0.95, 20.31], [0.0, 1.9, 21.98], [-14.85, 0.95, 23.65], [-0.0, 1.9, 26.88], [-14.85, 0.96, 28.55], [-0.01, 1.91, 30.22], [-16.49, 3.8, 7.13], [-1.65, 4.76, 8.8], [-16.49, 3.8, 10.46], [-1.65, 4.76, 13.77], [0.0, 3.81, 15.44], [-1.65, 4.76, 17.11], [0.0, 3.81, 20.31], [-1.65, 4.76, 21.98], [0.0, 3.81, 23.65], [-1.65, 4.77, 26.87], [-0.0, 3.81, 28.53], [-1.66, 4.75, 30.2], [-11.93, 3.22, 46.64], [-13.99, 1.81, 45.42], [-13.99, 4.62, 45.42], [-16.05, 0.36, 44.38], [-14.0, 3.22, 43.01], [-11.93, 1.79, 41.86], [-11.94, 4.67, 41.86], [-14.0, 0.37, 40.65], [-11.93, 3.23, 39.45], [-13.99, 1.81, 38.21], [-14.0, 4.65, 38.2], [-16.06, 0.37, 37.09], [-13.99, 3.22, 35.71], [-11.92, 1.77, 34.67], [-11.93, 4.65, 34.68], [-13.99, 0.37, 33.49], [-16.05, 3.22, 46.64], [-1.62, 1.81, 45.42], [-1.62, 4.62, 45.42], [-3.68, 0.36, 44.38], [-1.62, 3.22, 43.01], [-16.06, 1.79, 41.86], [-16.06, 4.67, 41.86], [-1.62, 0.37, 40.65], [-16.06, 3.23, 39.45], [-1.62, 1.81, 38.2], [-1.62, 4.65, 38.21], [-3.69, 0.37, 37.09], [-1.62, 3.23, 35.7], [-16.05, 1.79, 34.68], [-16.05, 4.68, 34.68], [-1.62, 0.41, 33.5], [-3.68, 3.22, 46.64], [-5.74, 1.81, 45.42], [-5.74, 4.62, 45.42], [-7.8, 0.36, 44.38], [-5.75, 3.22, 43.01], [-3.69, 1.79, 41.86], [-3.69, 4.67, 41.86], [-5.75, 0.37, 40.65], [-3.69, 3.23, 39.45], [-5.75, 1.81, 38.21], [-5.74, 4.65, 38.21], [-7.81, 0.37, 37.09], [-5.75, 3.23, 35.71], [-3.69, 1.8, 34.67], [-3.68, 4.68, 34.68], [-5.75, 0.37, 33.49], [-7.8, 3.22, 46.64], [-9.87, 1.81, 45.42], [-9.86, 4.62, 45.42], [-11.93, 0.36, 44.38], [-9.87, 3.22, 43.01], [-7.81, 1.79, 41.86], [-7.81, 4.67, 41.86], [-9.87, 0.37, 40.65], [-7.81, 3.23, 39.45], [-9.87, 1.81, 38.21], [-9.87, 4.65, 38.2], [-11.93, 0.37, 37.09], [-9.87, 3.22, 35.7], [-7.81, 1.77, 34.68], [-7.8, 4.65, 34.68], [-9.87, 0.32, 33.49]], "largest_force_eV_per_A": 0.065}, "run_times": ["structure search with the learned potential PET-MAD and D3 (184 atoms): 192 s on 16 vCPUs (AMD EPYC).", "r²SCAN+rVV10 potentials and edges of a bulk crystal in our DFT code (6 atoms): 6 s on 16 vCPUs (AMD EPYC).", "HSE06 band edges of a bulk crystal in our DFT code (6 atoms): 15 s on 16 vCPUs (AMD EPYC).", "r²SCAN+rVV10 relaxation of a slab in our DFT code, 3 runs (64 to 184 atoms): 114 to 1,544 s each on 16 vCPUs (AMD EPYC, Intel Xeon).", "r²SCAN+rVV10 single point of a slab in our DFT code (184 atoms): 370 s on 60 vCPUs (AMD EPYC).", "r²SCAN+rVV10 single point of a slab in our DFT code, 2 runs (64 to 120 atoms): 115 to 189 s each on 16 vCPUs (AMD EPYC, Intel Xeon)."]}